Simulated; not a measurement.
{"series": "Substitutional Ru at the 1/2⟨111⟩ screw dislocation in bcc elements", "what_changes": "the host", "about": "These values are gathered from the members' own records, and the series may have further members that aren't given here. A pair of members is compared in the methods that have both. The methods disagree on it if two put it in opposite orders, each by more than any stated margin, and it's otherwise too close to tell if one is within that margin. Signs are counted likewise. A percentage is null where the mean size is within the margin. Agreement between methods doesn't show that they're right.", "quantities": [{"quantity": "the binding energy at the best place found, in eV (positive for attraction)", "methods_and_checks": ["Plane-wave PAW DFT, on periodic arrays of dislocations 1 to 4 nm apart. PBEsol relaxed the structures, or RPBE those of Fe, Co and Ni, and the other methods are single points. This kind of calculation narrowly missed its check against measurements. r²SCAN gave 9 of 13 bindings within a factor of 1.5 (median error 18%), while H in Al, N in Fe, O in Ta and Ag in Al were 36 to 70% too weak. Differences between like cases had 13 of 16 signs right, but a median error of 53%, where 50% was allowed. That covers only the hosts Al, Fe, Ni, Cu, Ag, Ta and W."], "members": [{"member": "Nb", "note": "Its record lists doubts.", "PBEsol": -0.06, "r²SCAN": -0.04, "RPBE": -0.04}, {"member": "Mo", "PBEsol": 0.58, "r²SCAN": 0.55, "RPBE": 0.54}, {"member": "Ta", "note": "Its record lists doubts.", "PBEsol": -0.04, "r²SCAN": -0.03, "RPBE": -0.02}, {"member": "W", "PBEsol": 0.77, "r²SCAN": 0.76, "RPBE": 0.73}], "agreement": {"margin": 0.03, "all methods": {"on_each_member's_sign": {"agree": 3, "disagree": 0, "too_close_to_tell": 1}, "on_each_pair's_order": {"agree": 5, "disagree": 0, "too_close_to_tell": 1}}, "r²SCAN against PBEsol": {"on_each_member's_sign": {"agree": 3, "disagree": 0, "too_close_to_tell": 1}, "on_each_pair's_order": {"agree": 5, "disagree": 0, "too_close_to_tell": 1}, "mean_difference": -0.0025, "mean_absolute_difference_as_percent_of_the_mean_size": 4.8, "mean_absolute_difference_in_changes_between_members_as_percent_of_their_mean_size": 5.5}, "RPBE against PBEsol": {"on_each_member's_sign": {"agree": 3, "disagree": 0, "too_close_to_tell": 1}, "on_each_pair's_order": {"agree": 5, "disagree": 0, "too_close_to_tell": 1}, "mean_difference": -0.01, "mean_absolute_difference_as_percent_of_the_mean_size": 8.3, "mean_absolute_difference_in_changes_between_members_as_percent_of_their_mean_size": 7.7}}}]}